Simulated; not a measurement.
{"property": "migration barrier, by several methods", "host": "GaP", "host_structure": "zinc-blende", "defect": "interstitial Ti", "charge": 1, "unpaired_electrons": 3, "definition": "The highest point of the lowest path that was found on which the guest can travel without end in at least one direction, counted from the defect's lowest form (a form is a relaxed local minimum), at a fixed charge and spin. As for diffusion in equilibrium, the path needn't pass through that form, though a guest that starts there has to get out of it first. The guest may take a host atom's site while that atom stays beside it (within 3.3 Å for the lowest form, unless the path has a lower one, and about 4.7 Å on the way, or 0.3 Å more in the larger cell). It leaves out the energy to form the defect, and any trapping at others. That path is r²SCAN's, for travel in all three dimensions. A rough first look in r²SCAN tried the charges +4, +3, +2, +1 and 0. This one was taken as the lowest of those over part of the gap. It needn't be the stable one at a given Fermi level.", "in_every_method": "The structures are r²SCAN's, in fixed supercells on the host's r²SCAN lattice, and the other methods' values are at those. A method shares the doubts of those that it builds on. There is no zero-point, thermal or spin–orbit term, and the two functionals have no added dispersion term. The number of unpaired electrons is held. A charged cell has a uniform background, and no correction, which would nearly cancel in a barrier.", "check_against_measurements": "The measured barriers were of guests and vacancies, mostly in silicon, all under 2.1 eV, and none of a halogen. RPA+ and CCSD(T) came no nearer than r²SCAN. The search can miss a lower form or path, which no later method would mend, and a measured barrier can include trapping or be along a harder direction.", "methods": [{"method": "r²SCAN", "program": "dft", "how": "Plane-wave PAW DFT, on the host's r²SCAN lattice, with the supercell fixed and all atoms free. Forms were relaxed from many starts and joined by climbing-image elastic bands, in r²SCAN at 420 eV, in 64 sites with 2×2×2 k-points. The search then went on from its low forms and hops in 216 sites with one mean-value k-point. In all it took 100 relaxations and 53 bands in r²SCAN. r²SCAN's barrier is from single points on the deciding structures, at 520 eV with 2×2×2 k-points. Those runs were made earlier, and aren't among the times below.", "known_error": "It missed 20 measured barriers in covalent semiconductors by 0.11 eV on average (at worst 0.75 too low).", "barrier_eV": 1.77}, {"method": "HSE06", "program": "dft", "how": "r²SCAN's value, plus the change from r²SCAN to HSE06 in self-consistent single points, in 64 sites at 520 eV with 2×2×2 k-points.", "known_error": "It missed 20 measured barriers in covalent semiconductors by 0.14 eV on average (at worst 0.76 too low).", "barrier_eV": 1.82}, {"method": "RPA+ on r²SCAN's orbitals", "program": "dft", "how": "r²SCAN's value, plus the change from r²SCAN to exact exchange with random-phase correlation and a local short-range correction, evaluated once on r²SCAN's orbitals. That is for the whole cell of 64 sites at 500 eV, without the cores' correlation, at the one k-point (½, ½, 0).", "known_error": "It missed 19 measured barriers in covalent semiconductors by 0.11 eV on average (at worst 0.78 too low). Another k-point moved its change by up to 0.24 eV in a test with a small gap, and by 0.03 or less in four others.", "barrier_eV": 1.84, "each_run_with_its_scf": ["28.6 minutes on 32 vCPUs, with 23 GiB", "24.5 minutes on 32 vCPUs, with 23 GiB"]}, {"method": "RPA+ on HSE06's orbitals", "program": "dft", "how": "HSE06's value, plus the change from HSE06 to exact exchange with random-phase correlation and a local short-range correction, evaluated once on HSE06's orbitals. That is for the whole cell of 64 sites at 500 eV, without the cores' correlation, at the one k-point (½, ½, 0).", "known_error": "It missed 20 measured barriers in covalent semiconductors by 0.11 eV on average (at worst 0.77 too low). Other k-points moved its change by up to 0.05 eV in five hops in Si and Ge.", "barrier_eV": 1.82, "each_run_with_its_scf": ["27.2 minutes on 32 vCPUs, with 32 GiB", "32.2 minutes on 32 vCPUs, with 32 GiB"]}, {"method": "CCSD(T) embedded in RPA+", "program": "dft", "how": "The value in RPA+ on HSE06's orbitals, plus the change when coupled cluster with singles, doubles and perturbative triples replaces it for a region around the defect, in the same cell and at the same k-point. It keeps about 8 to 11 virtual natural orbitals for each occupied one, with an MP2 correction for more. The rest of the crystal stays in RPA+.", "known_error": "It missed 20 measured barriers in covalent semiconductors by 0.11 eV on average (at worst 0.73 too low). A larger region or more virtual orbitals moved it by up to 0.03 eV in five simple closed-shell hops.", "why_null": "It wasn't run, since a region of whole shells, with all the nearest neighbours of the atoms that change, would have over about 33 occupied orbitals, the limit that was set for these machines' memory.", "barrier_eV": null}], "structures": {"about": "r²SCAN's places in the smaller cell, in Å, of the atoms near the change, at the minimum and then at the saddle, where like atoms are paired by nearness. The saddle needn't lie beside the minimum, so the arrows needn't show a single hop, and an atom's periodic image may be nearer to the guest than the place that is shown.", "unit_cell_ang": [[5.451, 0.0, 0.0], [0.0, 5.451, 0.0], [0.0, 0.0, 5.451]], "supercell_ang": [[0.0, 0.0, 10.902], [10.902, 0.0, 0.0], [0.0, 10.902, 0.0]], "atoms": ["Ti 0.00 0.00 0.00 → -0.58 -0.52 0.56", "P 0.00 -2.73 0.00 → -0.01 -2.78 0.01", "P -2.73 0.00 0.00 → -2.85 -0.01 -0.12", "P 0.00 0.00 2.73 → 0.12 -0.01 2.84", "Ga -1.48 1.48 1.48 → -1.45 1.62 1.45", "Ga -1.48 -1.48 -1.48 → -1.51 -1.42 -1.64", "Ga 1.48 1.48 -1.48 → 1.34 1.36 -1.33", "Ga 1.48 -1.48 1.48 → 1.63 -1.42 1.50", "P 0.00 2.73 0.00 → 0.00 2.79 0.01", "P 0.00 0.00 -2.73 → 0.00 0.00 -2.75", "P 2.73 0.00 0.00 → 2.77 0.00 0.00"]}, "run_times": ["r²SCAN single point, in the DFT code, 2 runs (65 atoms): 38 to 73 s each on 16 vCPUs (AMD EPYC).", "HSE06 single point, in the DFT code, 2 runs (65 atoms): 244 to 487 s each on 16 vCPUs (AMD EPYC).", "RPA+ single point on r²SCAN's orbitals, in the DFT code, 2 runs (65 atoms): 1,470 to 1,718 s each on 32 vCPUs (AMD EPYC).", "RPA+ single point on HSE06's orbitals, in the DFT code, 2 runs (65 atoms): 1,631 to 1,937 s each on 32 vCPUs (AMD EPYC)."]}